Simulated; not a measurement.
{"material": "P4₂/mnm GeO₂(110) on P6₃/mmc GaSe(0001)", "family": "junctions of semiconductors and insulators", "design": {"substrate": "GaSe P6_3/mmc", "film": "GeO2", "fit": 1}, "method": "One abrupt interface between two stoichiometric slabs in vacuum, at 0 K, with the film strained to the substrate. Indices are on the axes of each space group's standard setting. Each crystal was relaxed beforehand in r²SCAN+rVV10 in VASP. The learned potential PET-MAD ranked its faces and endings, and with D3 chose the arrangement, and but for magnetic metals and some other magnets set the film's thinning and inner displacements and each slab's far face, which DFT holds as they are. r²SCAN+rVV10 in our DFT code (PAW, 480 eV, dipole correction) relaxed up to 6 Å on each side of the interface, and the same atoms of each slab alone, for up to three pairs of endings. The values are those of the pair with the highest work of separation less the cost of its two cuts, which is the potential's less what the bare slabs gain in DFT. Band edges are those of the unstrained bulk crystals in HSE06, plus any spin–orbit shift from r²SCAN in VASP, lined up by the atoms' potentials in each slab's middle, and followed to the interface along any field there.", "check_against_measurements": {"summary": "The valence offsets were compared with published measurements on 103 pairs, whatever face was measured, and the conduction offsets on 40, many of them derived from measured gaps. They were 0.91 and 0.93 eV off (root mean square). Half of the valence offsets were within 0.38 eV, but 19 missed by over 1 eV, and the worst by 3.9 eV. Sorted afterwards, those with a face that is said to be made neutral by a partly filled plane, or with a warning of a field, did no better than predicting no change, and those with a gap of over 6 eV were about 1.2 eV off. The work and the dipole are unchecked. About a fifth of the library was added after this comparison: most of its magnets, ordered alloys and semimetals, every crystal of over 24 atoms, and those with Pr, Nd or a noble gas.", "properties": {"valence offset": {"bar": "missed, with a mean error in a change of 0.92 eV, against a bar of 0.35 and 1.76 for predicting no change", "least_change_taken_as_resolved": "0.95 eV"}, "conduction offset": {"bar": "missed, with a mean error in a change of 0.70 eV, against a bar of 0.35 and 1.42 for predicting no change", "least_change_taken_as_resolved": "0.95 eV"}}}, "warnings": ["Nothing tests how far the two crystals would react in time, or whether this interface could be grown. Other faces, endings or oxygen contents can give very different values."], "caution": "Some of these results are doubtful; see the notes after them.", "substrate": {"formula": "GaSe", "space_group": "P6_3/mmc", "lattice_lengths_A": [3.757, 3.757, 16.024], "face": "(0001)", "cells_in_the_ending": 1, "outer_planes_before_relaxing": "Se, Ga at 1.2 Å", "on_the_relaxed_bare_face": "each element's outermost atom lies at a depth of 0.0 Å for Se and 1.2 Å for Ga", "hse06_gap_eV": 1.79, "r2scan_rvv10_gap_without_spin_orbit_coupling_eV": 1.41, "spin_orbit_coupling_included": true, "bare_ionisation_energy_eV": 5.44, "bare_electron_affinity_eV": 3.64}, "film": {"formula": "GeO2", "space_group": "P4_2/mnm", "lattice_lengths_A": [4.4, 4.4, 2.875], "face": "(110)", "cells_in_the_ending": 1, "outer_planes_before_relaxing": "O, Ge₂O₂ at 1.2 Å, O at 2.4 Å", "on_the_relaxed_bare_face": "each element's outermost atom lies at a depth of 0.0 Å for O and 1.1 Å for Ge", "note": "The lattice lengths are the unstrained crystal's, and the bare levels the strained film's.", "hse06_gap_eV": 3.75, "r2scan_rvv10_gap_without_spin_orbit_coupling_eV": 2.51, "spin_orbit_coupling_included": true, "bare_ionisation_energy_eV": 9.33, "bare_electron_affinity_eV": 5.58}, "fit": "4 cells of GeO₂(110) on 6 of GaSe(0001), with [1-10] along [1-100], in 73.4 Å² and 216 atoms; the film is strained by +4.6% and −2.0% in the plane and +0.9% along its normal", "values": {"valence_offset_eV": -3.55, "conduction_offset_eV": -1.6, "work_of_separation_J_per_m2": 0.3, "shortest_distance_across_A": 3.11, "interface_dipole_eV": 0.34, "alignment": "staggered (type II), with the lower conduction edge in GeO₂ and the higher valence edge in GaSe"}, "standard_errors": {"valence_offset_eV": 0.2, "conduction_offset_eV": 0.2, "interface_dipole_eV": 0.2}, "definitions": {"valence_offset_eV": "The film's valence edge less the substrate's.", "conduction_offset_eV": "The film's conduction edge less the substrate's.", "work_of_separation_J_per_m2": "The energy to part the interface into two relaxed slabs, with the film still strained.", "shortest_distance_across_A": "The shortest distance between an atom of the substrate and one of the film.", "interface_dipole_eV": "How far joining raises the film's levels against the substrate's, from where a common vacuum level puts them.", "standard_errors": "Rough allowances for tied endings, a field in a slab, charge in r²SCAN's bands or a semimetal's gap on the k-mesh. They aren't statistical, and leave out the method's own error."}, "search": ["the learned potential PET-MAD, with D3's dispersion, relaxed 32 placings, and has a work of separation of 0.34 J/m² for this one", "GaSe ends, before relaxing and in one cell of its face, in Se, Ga at 1.2 Å", "GeO₂ ends, before relaxing and in one cell of its face, in O, Ge₂O₂ at 1.2 Å, O at 2.4 Å"], "other_endings": [], "bonding": "shortest distance across 3.11 Å (O–Se, the film's atom first); contacts within 1.17 times their covalent radii and 0.7 Å of both atoms' shortest: none", "structure": {"cell_A": [[0.0, 6.508, 0.0], [-11.272, 0.0, 0.0], [0.0, 0.0, 56.0]], "symbols": "Se Ga Ga Se Se Ga Ga Se Se Ga Ga Se Se Ga Ga Se Se Ga Ga Se Se Ga Ga Se Se Ga Ga Se Se Ga Ga Se Se Ga Ga Se Se Ga Ga Se Se Ga Ga Se Se Ga Ga Se Se Ga Ga Se Se Ga Ga Se Se Ga Ga Se Se Ga Ga Se Se Ga Ga Se Se Ga Ga Se O Ge Ge O O O O Ge Ge O O O O Ge Ge O O O O Ge Ge O O O O Ge Ge O O O O Ge Ge O O O O Ge Ge O O O O Ge Ge O O O O Ge Ge O O O O Ge Ge O O O O Ge Ge O O O O Ge Ge O O O O Ge Ge O O O O Ge Ge O O O O Ge Ge O O O O Ge Ge O O O O Ge Ge O O O O Ge Ge O O O O Ge Ge O O O O Ge Ge O O O O Ge Ge O O O O Ge Ge O O O O Ge Ge O O O O Ge Ge O O O", "substrate_atoms": 72, "positions_from_the_learned_potential_A": [[-7.52, 2.17, 7.21], [-5.64, 1.09, 8.38], [-5.64, 1.08, 10.82], [-7.52, 2.17, 11.98], [-5.64, 1.08, 15.24], [-7.52, 2.17, 16.4], [-7.52, 2.17, 18.83], [-5.64, 1.08, 19.99], [-7.52, 2.17, 23.25], [-5.64, 1.09, 24.43], [-5.64, 1.08, 26.87], [-7.52, 2.17, 28.0], [-9.39, 5.43, 7.21], [-7.52, 4.34, 8.38], [-7.51, 4.34, 10.82], [-9.39, 5.42, 11.98], [-7.52, 4.34, 15.24], [-9.39, 5.42, 16.4], [-9.39, 5.42, 18.83], [-7.52, 4.34, 19.99], [-9.39, 5.42, 23.25], [-7.51, 4.34, 24.41], [-7.51, 4.33, 26.84], [-9.39, 5.4, 27.98], [-3.76, 2.17, 7.21], [-1.88, 1.09, 8.38], [-1.88, 1.08, 10.82], [-3.76, 2.17, 11.98], [-1.88, 1.08, 15.24], [-3.76, 2.17, 16.4], [-3.76, 2.17, 18.83], [-1.88, 1.08, 19.99], [-3.76, 2.17, 23.25], [-1.88, 1.09, 24.43], [-1.88, 1.08, 26.87], [-3.76, 2.19, 27.99], [-5.64, 5.43, 7.21], [-3.76, 4.34, 8.38], [-3.76, 4.34, 10.82], [-5.64, 5.42, 11.98], [-3.76, 4.34, 15.24], [-5.64, 5.42, 16.4], [-5.64, 5.42, 18.83], [-3.76, 4.34, 19.99], [-5.64, 5.42, 23.25], [-3.76, 4.34, 24.41], [-3.76, 4.34, 26.83], [-5.63, 5.41, 27.99], [-0.0, 2.17, 7.21], [-9.4, 1.09, 8.38], [-9.39, 1.08, 10.82], [0.0, 2.17, 11.98], [-9.39, 1.08, 15.24], [0.0, 2.17, 16.4], [0.0, 2.17, 18.83], [-9.39, 1.08, 19.99], [0.0, 2.17, 23.25], [-9.39, 1.08, 24.43], [-9.39, 1.08, 26.87], [-11.27, 2.17, 28.0], [-1.88, 5.43, 7.21], [-0.0, 4.34, 8.38], [-11.27, 4.34, 10.82], [-1.88, 5.42, 11.98], [-11.27, 4.34, 15.24], [-1.88, 5.42, 16.4], [-1.88, 5.42, 18.83], [-11.27, 4.34, 19.99], [-1.88, 5.42, 23.25], [-0.0, 4.34, 24.41], [-0.0, 4.33, 26.84], [-1.88, 5.41, 27.98], [-3.79, 3.78, 48.79], [-3.79, 0.52, 47.42], [-5.2, 3.78, 47.69], [-5.19, 5.85, 47.69], [-5.2, 1.71, 47.69], [-3.79, 3.78, 46.35], [-3.79, 0.52, 45.6], [-3.79, 3.78, 44.46], [-5.2, 0.52, 44.36], [-5.2, 2.51, 44.41], [-5.2, 5.04, 44.41], [-3.79, 0.52, 43.2], [-3.79, 3.78, 42.48], [-3.79, 0.52, 41.27], [-5.2, 3.78, 41.27], [-5.2, 5.79, 41.27], [-5.2, 1.77, 41.27], [-3.79, 3.78, 40.06], [-3.79, 0.52, 39.34], [-3.79, 3.78, 38.13], [-5.2, 0.52, 38.13], [-5.2, 2.53, 38.13], [-5.2, 5.03, 38.13], [-3.79, 0.52, 36.92], [-3.79, 3.78, 36.2], [-3.79, 0.52, 34.96], [-5.19, 3.78, 35.05], [-5.19, 5.77, 34.99], [-5.2, 1.79, 34.99], [-3.79, 3.77, 33.8], [-3.78, 0.53, 33.05], [-3.79, 3.77, 31.99], [-5.19, 0.51, 31.73], [-5.19, 2.59, 31.69], [-5.2, 4.96, 31.72], [-3.79, 0.49, 30.62], [-6.61, 3.78, 48.79], [-6.6, 0.52, 47.42], [-8.01, 3.78, 47.69], [-8.01, 5.85, 47.69], [-8.01, 1.71, 47.69], [-6.6, 3.78, 46.35], [-6.6, 0.52, 45.6], [-6.6, 3.78, 44.46], [-8.01, 0.52, 44.36], [-8.01, 2.51, 44.41], [-8.01, 5.04, 44.41], [-6.6, 0.52, 43.2], [-6.6, 3.78, 42.48], [-6.6, 0.52, 41.27], [-8.01, 3.78, 41.27], [-8.01, 5.79, 41.27], [-8.01, 1.77, 41.27], [-6.6, 3.78, 40.06], [-6.6, 0.52, 39.34], [-6.6, 3.78, 38.13], [-8.01, 0.52, 38.13], [-8.01, 2.53, 38.13], [-8.01, 5.03, 38.13], [-6.6, 0.52, 36.92], [-6.6, 3.78, 36.2], [-6.6, 0.52, 34.96], [-8.01, 3.78, 35.05], [-8.01, 5.77, 34.99], [-8.01, 1.79, 34.99], [-6.6, 3.78, 33.8], [-6.6, 0.52, 33.05], [-6.6, 3.78, 31.99], [-8.01, 0.53, 31.73], [-8.01, 2.59, 31.72], [-8.01, 4.96, 31.69], [-6.6, 0.52, 30.62], [-9.42, 3.78, 48.79], [-9.42, 0.52, 47.42], [-10.83, 3.78, 47.69], [-10.83, 5.85, 47.69], [-10.83, 1.71, 47.69], [-9.42, 3.78, 46.35], [-9.42, 0.52, 45.6], [-9.42, 3.78, 44.46], [-10.83, 0.52, 44.36], [-10.83, 2.51, 44.41], [-10.83, 5.04, 44.41], [-9.42, 0.52, 43.2], [-9.42, 3.78, 42.48], [-9.42, 0.52, 41.27], [-10.83, 3.78, 41.27], [-10.83, 5.79, 41.27], [-10.83, 1.77, 41.27], [-9.42, 3.78, 40.06], [-9.42, 0.52, 39.34], [-9.42, 3.78, 38.13], [-10.83, 0.52, 38.13], [-10.83, 2.53, 38.13], [-10.83, 5.03, 38.13], [-9.42, 0.52, 36.92], [-9.42, 3.78, 36.2], [-9.42, 0.52, 34.96], [-10.83, 3.78, 35.05], [-10.83, 5.77, 34.99], [-10.83, 1.79, 34.99], [-9.42, 3.78, 33.8], [-9.42, 0.51, 33.05], [-9.42, 3.78, 31.99], [-10.83, 0.54, 31.73], [-10.83, 2.59, 31.72], [-10.83, 4.96, 31.69], [-9.42, 0.56, 30.62], [-0.97, 3.78, 48.79], [-0.97, 0.52, 47.42], [-2.38, 3.78, 47.69], [-2.38, 5.85, 47.69], [-2.38, 1.71, 47.69], [-0.97, 3.78, 46.35], [-0.97, 0.52, 45.6], [-0.97, 3.78, 44.46], [-2.38, 0.52, 44.36], [-2.38, 2.51, 44.41], [-2.38, 5.04, 44.41], [-0.97, 0.52, 43.2], [-0.97, 3.78, 42.48], [-0.97, 0.52, 41.27], [-2.38, 3.78, 41.27], [-2.38, 5.79, 41.27], [-2.38, 1.77, 41.27], [-0.97, 3.78, 40.06], [-0.97, 0.52, 39.34], [-0.97, 3.78, 38.13], [-2.38, 0.52, 38.13], [-2.38, 2.53, 38.13], [-2.38, 5.03, 38.13], [-0.97, 0.52, 36.92], [-0.97, 3.78, 36.2], [-0.97, 0.52, 34.96], [-2.38, 3.78, 35.05], [-2.38, 5.77, 34.99], [-2.38, 1.79, 34.99], [-0.97, 3.78, 33.8], [-0.97, 0.52, 33.05], [-0.97, 3.78, 31.99], [-2.38, 0.51, 31.73], [-2.38, 2.59, 31.69], [-2.38, 4.96, 31.71], [-0.97, 0.53, 30.62]], "relaxed_positions_A": [[-7.52, 2.17, 7.21], [-5.64, 1.09, 8.38], [-5.64, 1.08, 10.82], [-7.52, 2.17, 11.98], [-5.64, 1.08, 15.24], [-7.52, 2.17, 16.4], [-7.52, 2.17, 18.83], [-5.64, 1.08, 19.99], [-7.52, 2.17, 23.25], [-5.64, 1.09, 24.42], [-5.64, 1.08, 26.88], [-7.52, 2.19, 28.01], [-9.39, 5.43, 7.21], [-7.52, 4.34, 8.38], [-7.51, 4.34, 10.82], [-9.39, 5.42, 11.98], [-7.52, 4.34, 15.24], [-9.39, 5.42, 16.4], [-9.39, 5.42, 18.83], [-7.52, 4.34, 19.99], [-9.39, 5.42, 23.25], [-7.51, 4.34, 24.4], [-7.51, 4.33, 26.82], [-9.39, 5.39, 27.99], [-3.76, 2.17, 7.21], [-1.88, 1.09, 8.38], [-1.88, 1.08, 10.82], [-3.76, 2.17, 11.98], [-1.88, 1.08, 15.24], [-3.76, 2.17, 16.4], [-3.76, 2.17, 18.83], [-1.88, 1.08, 19.99], [-3.76, 2.17, 23.25], [-1.88, 1.09, 24.42], [-1.88, 1.08, 26.88], [-3.76, 2.2, 28.01], [-5.64, 5.43, 7.21], [-3.76, 4.34, 8.38], [-3.76, 4.34, 10.82], [-5.64, 5.42, 11.98], [-3.76, 4.34, 15.24], [-5.64, 5.42, 16.4], [-5.64, 5.42, 18.83], [-3.76, 4.34, 19.99], [-5.64, 5.42, 23.25], [-3.76, 4.34, 24.4], [-3.76, 4.34, 26.81], [-5.63, 5.4, 27.99], [-0.0, 2.17, 7.21], [-9.4, 1.09, 8.38], [-9.39, 1.08, 10.82], [0.0, 2.17, 11.98], [-9.39, 1.08, 15.24], [0.0, 2.17, 16.4], [0.0, 2.17, 18.83], [-9.39, 1.08, 19.99], [0.0, 2.17, 23.25], [-9.39, 1.08, 24.42], [-9.39, 1.08, 26.87], [-11.27, 2.19, 28.01], [-1.88, 5.43, 7.21], [-0.0, 4.34, 8.38], [-11.27, 4.34, 10.82], [-1.88, 5.42, 11.98], [-11.27, 4.34, 15.24], [-1.88, 5.42, 16.4], [-1.88, 5.42, 18.83], [-11.27, 4.34, 19.99], [-1.88, 5.42, 23.25], [-0.0, 4.34, 24.4], [-0.0, 4.33, 26.82], [-1.88, 5.4, 28.0], [-3.79, 3.78, 48.76], [-3.79, 0.52, 47.4], [-5.2, 3.77, 47.67], [-5.19, 5.84, 47.67], [-5.2, 1.7, 47.67], [-3.78, 3.77, 46.33], [-3.79, 0.52, 45.58], [-3.79, 3.78, 44.44], [-5.19, 0.52, 44.34], [-5.19, 2.51, 44.38], [-5.19, 5.04, 44.39], [-3.79, 0.52, 43.18], [-3.79, 3.78, 42.46], [-3.79, 0.52, 41.25], [-5.19, 3.78, 41.25], [-5.19, 5.78, 41.25], [-5.19, 1.77, 41.25], [-3.79, 3.78, 40.04], [-3.79, 0.52, 39.32], [-3.79, 3.78, 38.11], [-5.19, 0.52, 38.11], [-5.19, 2.53, 38.11], [-5.19, 5.02, 38.11], [-3.79, 0.52, 36.9], [-3.79, 3.78, 36.18], [-3.79, 0.52, 34.92], [-5.19, 3.78, 35.01], [-5.2, 5.77, 34.97], [-5.2, 1.78, 34.98], [-3.78, 3.77, 33.78], [-3.78, 0.53, 33.03], [-3.78, 3.77, 31.95], [-5.19, 0.51, 31.69], [-5.2, 2.59, 31.69], [-5.19, 4.96, 31.71], [-3.78, 0.49, 30.6], [-6.61, 3.78, 48.76], [-6.6, 0.52, 47.4], [-8.01, 3.77, 47.67], [-8.01, 5.84, 47.67], [-8.01, 1.7, 47.67], [-6.6, 3.77, 46.33], [-6.6, 0.52, 45.58], [-6.6, 3.78, 44.44], [-8.01, 0.52, 44.34], [-8.01, 2.51, 44.38], [-8.01, 5.04, 44.39], [-6.6, 0.52, 43.18], [-6.6, 3.78, 42.46], [-6.6, 0.52, 41.25], [-8.01, 3.78, 41.25], [-8.01, 5.78, 41.25], [-8.01, 1.77, 41.25], [-6.6, 3.78, 40.04], [-6.6, 0.52, 39.32], [-6.6, 3.78, 38.11], [-8.01, 0.52, 38.11], [-8.01, 2.53, 38.11], [-8.01, 5.02, 38.11], [-6.6, 0.52, 36.9], [-6.6, 3.78, 36.18], [-6.61, 0.52, 34.92], [-8.01, 3.78, 35.01], [-8.02, 5.77, 34.98], [-8.02, 1.78, 34.97], [-6.61, 3.78, 33.78], [-6.6, 0.52, 33.03], [-6.6, 3.78, 31.95], [-8.02, 0.54, 31.7], [-8.01, 2.59, 31.71], [-8.01, 4.97, 31.69], [-6.61, 0.52, 30.61], [-9.42, 3.78, 48.76], [-9.42, 0.52, 47.4], [-10.83, 3.77, 47.67], [-10.83, 5.84, 47.67], [-10.83, 1.7, 47.67], [-9.42, 3.77, 46.33], [-9.42, 0.52, 45.58], [-9.42, 3.78, 44.44], [-10.83, 0.52, 44.34], [-10.83, 2.51, 44.38], [-10.83, 5.04, 44.39], [-9.42, 0.52, 43.18], [-9.42, 3.78, 42.46], [-9.42, 0.52, 41.25], [-10.83, 3.78, 41.25], [-10.83, 5.78, 41.25], [-10.83, 1.77, 41.25], [-9.42, 3.78, 40.04], [-9.42, 0.52, 39.32], [-9.42, 3.78, 38.11], [-10.83, 0.52, 38.11], [-10.83, 2.53, 38.11], [-10.83, 5.02, 38.11], [-9.42, 0.52, 36.9], [-9.42, 3.78, 36.18], [-9.43, 0.52, 34.92], [-10.83, 3.78, 35.01], [-10.84, 5.77, 34.98], [-10.84, 1.78, 34.97], [-9.42, 3.78, 33.78], [-9.43, 0.51, 33.04], [-9.42, 3.78, 31.95], [-10.83, 0.54, 31.7], [-10.83, 2.59, 31.71], [-10.83, 4.97, 31.69], [-9.42, 0.56, 30.6], [-0.97, 3.78, 48.76], [-0.97, 0.52, 47.4], [-2.38, 3.77, 47.67], [-2.38, 5.84, 47.67], [-2.38, 1.7, 47.67], [-0.97, 3.77, 46.33], [-0.97, 0.52, 45.58], [-0.97, 3.78, 44.44], [-2.38, 0.52, 44.34], [-2.38, 2.51, 44.38], [-2.38, 5.04, 44.39], [-0.97, 0.52, 43.18], [-0.97, 3.78, 42.46], [-0.97, 0.52, 41.25], [-2.38, 3.78, 41.25], [-2.38, 5.78, 41.25], [-2.38, 1.77, 41.25], [-0.97, 3.78, 40.04], [-0.97, 0.52, 39.32], [-0.97, 3.78, 38.11], [-2.38, 0.52, 38.11], [-2.38, 2.53, 38.11], [-2.38, 5.02, 38.11], [-0.97, 0.52, 36.9], [-0.97, 3.78, 36.18], [-0.97, 0.52, 34.92], [-2.38, 3.78, 35.01], [-2.38, 5.77, 34.97], [-2.38, 1.78, 34.97], [-0.97, 3.78, 33.78], [-0.97, 0.52, 33.03], [-0.97, 3.78, 31.95], [-2.38, 0.51, 31.69], [-2.37, 2.58, 31.69], [-2.38, 4.96, 31.71], [-0.97, 0.52, 30.6]], "largest_force_eV_per_A": 0.128}, "notes_on_the_results": {"warnings": ["In r²SCAN's narrower gaps the two crystals' bands overlap, so charge that passes between them may make the offsets too small."]}, "run_times": ["structure search with the learned potential PET-MAD and D3 (216 atoms): 799 s on 16 vCPUs (AMD EPYC).", "r²SCAN+rVV10 potentials and edges of a bulk crystal in our DFT code, 2 runs (6 to 8 atoms): 4 to 7 s each on 16 vCPUs (AMD EPYC, Intel Xeon).", "HSE06 band edges of a bulk crystal in our DFT code, 2 runs (6 to 8 atoms): 5 to 7 s each on 16 vCPUs (AMD EPYC).", "r²SCAN+rVV10 relaxation of a slab in our DFT code, 3 runs (72 to 216 atoms): 64 to 1,662 s each on 16 vCPUs (Intel Xeon).", "r²SCAN+rVV10 single point of a slab in our DFT code, 3 runs (72 to 216 atoms): 48 to 401 s each on 16 vCPUs (AMD EPYC, Intel Xeon)."]}